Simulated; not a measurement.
{"property": "nucleation of a metal on a surface: a small cluster, flat against heaped", "metal": "Co", "atoms": 6, "substrate": "monolayer h-BN", "series": ["Co clusters on monolayer h-BN, by the number of atoms", "Clusters of 6 atoms on monolayer h-BN, by the metal", "Clusters of 6 Co atoms, by the substrate"], "slab": "It's one free-standing layer. Its cell has 50 atoms.", "method": "Plane-wave PAW DFT, with a dipole correction, a 2×2 k-mesh and 0.03 eV of Gaussian smearing, from which the energies are extrapolated to none. r²SCAN+rVV10 (cutoff 510 eV) chose the structures. PBEsol (510 eV) and rev-vdW-DF2 (510 eV) relaxed those again wherever they give a value, with no wider search. Each of these has its own lattice constant. HSE06+D3(BJ) (510 eV) gives single points on r²SCAN+rVV10's structures. In the DFT code each final energy had a search for lower electronic states with collinear spins, which doesn't try every magnetic order. There is no spin–orbit, zero-point or thermal term, and no vibrations were calculated. The free atom is in each method's lowest state, which needn't be the real atom's.", "search": "The learned potentials PET-MAD-S v1.6.0 and PET-OMat-S v1.0.0 (with D3) and a third one relaxed 490 random, grown and altered starts, and any that split or came within 4.3 Å of its periodic image was dropped. r²SCAN+rVV10 at 450 eV on a 1×1 k-mesh shifted off Γ began to relax 22 of their low structures, and went on with 10, of which 1 had the full settings. A potential also chose some of the relaxations' steps, but every structure here ends on DFT's own forces (at most 0.06 eV/Å, or 0.08 in the other relaxed methods).", "definitions": "A cluster is heaped if an atom sits on top of others, or stands over 1.2 Å above one and clearly further from the slab, so an upright one counts. Any other is called flat, and can be tilted, puckered or even three-dimensional. Either may be a saddle. One under which a bond of the slab has parted counts apart, as reacted. Reactions, alloying and defects weren't searched for. But for their difference, the energies are of the lower of flat and heaped, and a positive binding is a gain.", "known_errors": "This method missed our own marks against measurements. In r²SCAN+rVV10, dimers' binding on metals had a median error of 47% (0.09 eV; always guessing the measured median gives 34%), too strong in 6 of 14, with the right sign in 10 of 11 changes over 0.1 eV. Lone atoms' binding, nearly all on metals, had a median error of 26% (0.53 eV; always guessing the measured median gives 15%), too strong in 21 of 26, with the right sign in 48 of 62 changes over 0.1 eV. Whether the flat cluster of six is the lower gave the observed wetting in 50 of 59 pairs, and wrongly said 'wets' in 9 and 'does not wet' in 0, while guessing that metals alone are wetted gets 50. No nitride, silica or passivated face was among these. A search of twice the effort from another seed, on 25 random pairs of this sort, ended over 0.1 eV lower for 8 of 129 structures and as much higher for 1 (by at most 1.2 eV, or 11% of that one's binding against free atoms). It found 6 forms that the first hadn't, and missed 3. With a denser mesh (and a metal one layer thicker) or a wider sheet, the binding per atom of 12 clusters of four against free atoms moved by at most 0.09 eV (2%). Heaped less flat moved by at most 0.11 eV (10% of its mean size), but for one case whose new search missed the lowest heap, by 2.0 eV.", "doubts": ["Some of these results are doubtful; see the notes after them."], "energies_eV": {"binding per atom, against lone adatoms": {"r²SCAN+rVV10": 1.85, "HSE06+D3(BJ)": 1.49}, "binding of the last atom, against a lone adatom": {"r²SCAN+rVV10": 3.05}, "energy per atom over the bulk metal": {"r²SCAN+rVV10": 2.29, "PBEsol": 2.37, "rev-vdW-DF2": 2.23}, "binding per atom, against free atoms": {"r²SCAN+rVV10": 2.6, "PBEsol": 3.45, "rev-vdW-DF2": 2.94, "HSE06+D3(BJ)": 1.67}, "binding against two clusters, of 4 and 2 atoms": {"r²SCAN+rVV10": 3.89, "PBEsol": 4.39, "rev-vdW-DF2": 4.07, "HSE06+D3(BJ)": 2.68}, "binding against two clusters, of 3 and 3 atoms": {"r²SCAN+rVV10": 4.52, "PBEsol": 5.54, "rev-vdW-DF2": 4.88}}, "agreement_on_the_sign": {"binding per atom, against lone adatoms": "all 4 methods agree"}, "forms_not_found": {"flat": "Of the flat structures that r²SCAN+rVV10 followed, 11 became heaped."}, "structures_in_r²SCAN+rVV10": {"surface_cell_ang": [[12.5, 0.0], [6.25, 10.82]], "heaped": {"shape": "three-dimensional", "raised_atoms": 3, "distances_between_neighbours_ang": [2.26, 2.26, 2.26, 2.26, 2.26, 2.26, 2.33, 2.33, 2.33, 2.47, 2.47, 2.47, 3.3, 3.3, 3.3], "each_atom's_nearest_in_the_slab_ang": ["B 3.76", "B 3.77", "B 3.76", "N 2.07", "N 2.07", "N 2.07"], "heights_over_the_clean_slab's_highest_atom_but_H_ang": [3.95, 3.95, 3.95, 2.16, 2.16, 2.16], "largest_move_of_a_slab_atom_but_H_ang": 0.19, "bader_charge_e": 0.4, "atoms'_Hirshfeld_moments_muB": [2.3, 2.3, 2.3, 1.8, 1.8, 1.8], "moment_of_the_cell_muB": 12.0, "highest_filled_and_lowest_empty_level_on_the_mesh_from_the_vacuum_eV": [-3.74, -3.02], "binding_within_the_cluster_lifted_off_and_frozen_eV": 14.34, "binding_of_that_frozen_cluster_to_the_slab_eV": 1.26, "distance_to_its_periodic_image_ang": 10.0, "atoms_from_its_middle_ang": ["Co 1.16 0.67 0.89", "Co 0.00 -1.34 0.90", "Co -1.16 0.67 0.89", "Co -1.23 -0.71 -0.89", "Co 0.00 1.42 -0.90", "Co 1.23 -0.71 -0.89"], "nearest_slab_atoms_ang": ["N 0.00 1.46 -2.96", "N 1.27 -0.74 -2.96", "N -1.27 -0.74 -2.96", "B 1.27 0.73 -2.87", "B -1.27 0.73 -2.87", "B 0.00 -1.47 -2.87", "B 0.00 2.90 -3.02", "B 2.52 -1.46 -3.02", "B -2.52 -1.46 -3.02", "N 2.51 1.45 -3.04", "N -2.51 1.45 -3.04", "N 0.00 -2.91 -3.04", "N 1.25 3.61 -3.05", "N -1.26 3.61 -3.05", "N 3.76 -0.73 -3.05", "N -3.76 -0.73 -3.05", "N -2.50 -2.90 -3.05", "N 2.50 -2.90 -3.05"]}}, "states_in_HSE06+D3(BJ)": {"heaped": {"moment_of_the_cell_muB": 12.0, "highest_filled_and_lowest_empty_level_on_the_mesh_from_the_vacuum_eV": [-4.03, -2.67]}, "clean slab": {"band_edges_from_the_vacuum_on_a_3x3_mesh_through_Gamma_eV": [-6.57, -0.9]}}, "lone_adatom": {"binding_against_the_free_atom_eV": {"r²SCAN+rVV10": 0.75, "PBEsol": 0.9, "HSE06+D3(BJ)": 0.17}, "in_r²SCAN+rVV10": {"each_atom's_nearest_in_the_slab_ang": ["B 2.33, N 2.34, B 2.34, N 2.34, B 2.34, N 2.35"], "heights_over_the_clean_slab's_highest_atom_but_H_ang": [1.82], "largest_move_of_a_slab_atom_but_H_ang": 0.03, "bader_charge_e": 0.12, "atoms'_Hirshfeld_moments_muB": [2.8], "moment_of_the_cell_muB": 3.0, "highest_filled_and_lowest_empty_level_on_the_mesh_from_the_vacuum_eV": [-4.1, -2.24]}}, "free_atom's_unpaired_electrons": {"r²SCAN+rVV10": 3.0, "PBEsol": 3.0, "rev-vdW-DF2": 3.0, "HSE06+D3(BJ)": 3.0}, "bulk_metal_cohesive_energy_eV": {"r²SCAN+rVV10": 4.89, "PBEsol": 5.82, "rev-vdW-DF2": 5.17}, "fcc_Co_over_the_hcp_that_is_the_reference_eV": {"r²SCAN+rVV10": -0.04, "PBEsol": 0.02, "rev-vdW-DF2": 0.02}, "clean_slab_in_r²SCAN+rVV10": {"band_edges_from_the_vacuum_on_a_3x3_mesh_through_Gamma_eV": [-6.04, -0.84]}, "other_runs": "Those of the lone adatom, the clean slab and the other references are in this pair's record of two atoms, and each smaller cluster's in its own.", "notes_on_the_results": {"doubts": ["The program questioned the state or energy of the heaped cluster in HSE06+D3(BJ) (dispersion_reference_change)."]}, "run_times": ["relaxations with a learned potential, and not DFT, 5 runs (56 atoms): 1 to 23 s each on one shared H100.", "search for a cluster's structures on the learned potential PET-MAD-S v1.6.0 (56 atoms): 219 s on 8 vCPUs (AMD EPYC).", "search for a cluster's structures on the learned potential PET-OMat-S v1.0.0 (56 atoms): 329 s on 8 vCPUs (AMD EPYC).", "r²SCAN+rVV10 points of a first look at a cluster, in the DFT code, 6 runs (56 atoms): 56 to 123 s each on 8 vCPUs (AMD EPYC).", "r²SCAN+rVV10 points of a first look at a cluster (first steps chosen on PET-MAD-S v1.6.0, corrected to them), in the DFT code, 9 runs (56 atoms): 63 to 111 s each on 8 vCPUs (AMD EPYC).", "r²SCAN+rVV10 points of a first look at a cluster (first steps chosen on PET-OMat-S v1.0.0, corrected to them), in the DFT code, 7 runs (56 atoms): 65 to 124 s each on 8 vCPUs (AMD EPYC).", "r²SCAN+rVV10 points that relax a cluster (first steps chosen on PET-OMat-S v1.0.0, corrected to them), in the DFT code (56 atoms): 279 s on 8 vCPUs (AMD EPYC).", "r²SCAN+rVV10 points that relax a cluster (first steps chosen on PET-MAD-S v1.6.0, corrected to them), in the DFT code, 6 runs (56 atoms): 455 to 1,939 s each on 8 vCPUs (AMD EPYC, Intel Xeon).", "r²SCAN+rVV10 points that relax a cluster, in the DFT code, 3 runs (56 atoms): 64 to 96 s each on 8 vCPUs (AMD EPYC).", "r²SCAN+rVV10 points that relax a cluster, with the search for lower states, in the DFT code (56 atoms): 406 s on 16 vCPUs (AMD EPYC).", "PBEsol points that relax a cluster, with the search for lower states, in the DFT code (56 atoms): 162 s on 16 vCPUs (AMD EPYC).", "rev-vdW-DF2 points that relax a cluster, with the search for lower states, in the DFT code (56 atoms): 247 s on 16 vCPUs (AMD EPYC).", "HSE06+D3(BJ) single point of a cluster on its slab, with the search for lower states, in the DFT code (56 atoms): 116 s on one H200.", "r²SCAN+rVV10 single points of a cluster lifted off its slab, with the search for lower states, in the DFT code (6 atoms): 253 s on 8 vCPUs (AMD EPYC)."]}